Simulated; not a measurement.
{"material": "P-4m2 Si₃Ge(110) [diamond structure (100)] on Cmc2₁ SrBi₂Ta₂O₉(100)", "family": "junctions of semiconductors and insulators", "design": {"substrate": "SrBi2Ta2O9", "film": "Si3Ge", "fit": 1}, "method": "One abrupt interface between two stoichiometric slabs in vacuum, at 0 K, with the film strained to the substrate. Indices are on the axes of each space group's standard setting. Each crystal was relaxed beforehand in r²SCAN+rVV10 in VASP. The learned potential PET-MAD ranked its faces and endings, and with D3 chose the arrangement, and but for magnetic metals and some other magnets set the film's thinning and inner displacements and each slab's far face, which DFT holds as they are. r²SCAN+rVV10 in our DFT code (PAW, 480 eV, dipole correction) relaxed up to 6 Å on each side of the interface, and the same atoms of each slab alone, for up to three pairs of endings. The values are those of the pair with the highest work of separation less the cost of its two cuts, which is the potential's less what the bare slabs gain in DFT. Band edges are those of the unstrained bulk crystals in HSE06, plus any spin–orbit shift from r²SCAN in VASP, lined up by the atoms' potentials in each slab's middle, and followed to the interface along any field there.", "check_against_measurements": {"summary": "The valence offsets were compared with published measurements on 103 pairs, whatever face was measured, and the conduction offsets on 40, many of them derived from measured gaps. They were 0.91 and 0.93 eV off (root mean square). Half of the valence offsets were within 0.38 eV, but 19 missed by over 1 eV, and the worst by 3.9 eV. Sorted afterwards, those with a face that is said to be made neutral by a partly filled plane, or with a warning of a field, did no better than predicting no change, and those with a gap of over 6 eV were about 1.2 eV off. The work and the dipole are unchecked. About a fifth of the library was added after this comparison: most of its magnets, ordered alloys and semimetals, every crystal of over 24 atoms, and those with Pr, Nd or a noble gas.", "properties": {"valence offset": {"bar": "missed, with a mean error in a change of 0.92 eV, against a bar of 0.35 and 1.76 for predicting no change", "least_change_taken_as_resolved": "0.95 eV"}, "conduction offset": {"bar": "missed, with a mean error in a change of 0.70 eV, against a bar of 0.35 and 1.42 for predicting no change", "least_change_taken_as_resolved": "0.95 eV"}}}, "known_limit": "Our DFT code often warns that a k-mesh, which is shifted off Γ, lacks the crystal's symmetry. For 107 bulk crystals with that warning, the HSE06 gaps were within 0.1 eV of VASP's. Its effect on the slabs is untested.", "warnings": ["Under this face, Si₃Ge's ordered cell has planes with unlike shares of Si and Ge, where a random alloy's are alike. So its bare levels and the values belong to this ordering and ending, and needn't be the alloy's.", "Only those faces of SrBi₂Ta₂O₉ that have small cells were tried, so it may have one of lower energy.", "Si₃Ge is a small ordered cell, which stands for a crystal whose mixed atoms are usually disordered. Its gap and band edges may differ from a random one's by a few tenths of an eV.", "Nothing tests how far the two crystals would react in time, or whether this interface could be grown. Other faces, endings or oxygen contents can give very different values."], "caution": "Some of these results are doubtful; see the notes after them.", "substrate": {"formula": "SrBi2Ta2O9", "space_group": "Cmc2_1", "lattice_lengths_A": [24.755, 5.533, 5.518], "face": "(100)", "cells_in_the_ending": 1, "outer_planes_before_relaxing": "O₂, Bi₂ at 1.3 Å, O₂ at 2.3 Å (the cut goes through a plane of O₄, and leaves it partly filled, with O₂)", "on_the_relaxed_bare_face": "each element's outermost atom lies at a depth of 0.0 Å for O, 0.3 Å for Bi, 4.2 Å for Ta and 6.3 Å for Sr", "hse06_gap_eV": 3.74, "r2scan_rvv10_gap_without_spin_orbit_coupling_eV": 2.9, "spin_orbit_coupling_included": true, "bare_ionisation_energy_eV": 5.6, "bare_electron_affinity_eV": 1.87}, "film": {"formula": "Si3Ge", "space_group": "P-4m2", "lattice_lengths_A": [3.868, 3.868, 5.496], "face": "(110)", "cells_in_the_ending": 1, "outer_planes_before_relaxing": "Si, SiGe at 1.4 Å, Si₂ at 2.7 Å (the cut goes through a plane of Si₂, and leaves it partly filled, with Si)", "on_the_relaxed_bare_face": "each element's outermost atom lies at a depth of 0.0 Å for Si and 1.4 Å for Ge", "note": "The lattice lengths are the unstrained crystal's, and the bare levels the strained film's.", "hse06_gap_eV": 0.82, "r2scan_rvv10_gap_without_spin_orbit_coupling_eV": 0.47, "spin_orbit_coupling_included": true, "bare_ionisation_energy_eV": 5.0, "bare_electron_affinity_eV": 4.17}, "fit": "1 cell of Si₃Ge(110) on 1 of SrBi₂Ta₂O₉(100), with [1-10] along [001], in 30.5 Å² and 96 atoms; the film is strained by +0.9% and +0.7% in the plane and −0.7% along its normal", "values": {"valence_offset_eV": 2.91, "conduction_offset_eV": 0.0, "work_of_separation_J_per_m2": 3.17, "shortest_distance_across_A": 1.64, "interface_dipole_eV": 2.31, "alignment": "between types I and II, as the two conduction edges are nearly level"}, "standard_errors": {}, "definitions": {"valence_offset_eV": "The film's valence edge less the substrate's.", "conduction_offset_eV": "The film's conduction edge less the substrate's.", "work_of_separation_J_per_m2": "The energy to part the interface into two relaxed slabs, with the film still strained.", "shortest_distance_across_A": "The shortest distance between an atom of the substrate and one of the film.", "interface_dipole_eV": "How far joining raises the film's levels against the substrate's, from where a common vacuum level puts them."}, "search": ["the learned potential PET-MAD, with D3's dispersion, relaxed 32 placings, and has a work of separation of 3.12 J/m² for this one", "SrBi₂Ta₂O₉ ends, before relaxing and in one cell of its face, in O₂, Bi₂ at 1.3 Å, O₂ at 2.3 Å (the cut goes through a plane of O₄, and leaves it partly filled, with O₂)", "Si₃Ge ends, before relaxing and in one cell of its face, in Si, SiGe at 1.4 Å, Si₂ at 2.7 Å (the cut goes through a plane of Si₂, and leaves it partly filled, with Si)", "Si₃Ge's indices are on its ordered cell's axes, and its (110) is the (100) face of its parent diamond structure", "the far face of Si₃Ge, away from the interface, is capped with hydrogen, which the count of atoms includes"], "other_endings": [], "bonding": "shortest distance across 1.64 Å (Si–O, the film's atom first); contacts within 1.17 times their covalent radii and 0.7 Å of both atoms' shortest: Si–O 6.6 per nm² at 1.64–1.66 Å, Si–Bi 3.3 per nm² at 2.75 Å, Ge–Bi 3.3 per nm² at 2.77 Å", "structure": {"cell_A": [[5.518, 0.0, 0.0], [0.0, 5.533, 0.0], [0.0, 0.0, 64.8]], "symbols": "O O Bi Bi O O Ta Ta O O O O Sr Sr O O O O O O Ta Ta O O Bi Bi O O O O Bi Bi O O Ta Ta O O O O Sr Sr O O O O Ta Ta O O O O Bi Bi O O Si Ge Si Si Si Ge Si Si Si Ge Si Si Si Ge Si Si Si Ge Si Si Si Ge Si Si Si Ge Si Si Si Ge Si Si Si Ge Si Si H H H H", "substrate_atoms": 56, "positions_from_the_learned_potential_A": [[1.39, 0.34, 6.65], [4.15, 5.21, 6.65], [5.3, 0.95, 7.76], [2.54, 4.6, 7.75], [2.87, 0.78, 9.06], [0.11, 4.76, 9.06], [2.83, 1.35, 10.86], [0.07, 4.18, 10.86], [4.29, 2.71, 10.8], [1.53, 2.82, 10.81], [1.44, 0.04, 11.32], [4.2, 5.49, 11.32], [2.79, 4.14, 12.94], [0.03, 1.39, 12.94], [0.13, 3.92, 12.94], [2.89, 1.61, 12.94], [4.17, 5.45, 14.65], [1.41, 0.08, 14.65], [1.6, 2.88, 15.04], [4.36, 2.65, 15.04], [0.07, 4.16, 15.04], [2.83, 1.37, 15.04], [0.15, 4.5, 16.89], [2.91, 1.03, 16.89], [2.55, 4.32, 17.88], [5.3, 1.22, 17.88], [1.3, 2.82, 19.09], [4.06, 2.71, 19.09], [4.06, 5.48, 19.16], [1.3, 0.05, 19.16], [5.3, 3.98, 20.37], [2.55, 1.55, 20.37], [2.91, 3.8, 21.37], [0.15, 1.73, 21.37], [2.83, 4.14, 23.21], [0.07, 1.39, 23.21], [4.36, 5.42, 23.21], [1.6, 0.12, 23.21], [1.41, 2.85, 23.6], [4.17, 2.68, 23.6], [2.79, 1.37, 25.32], [0.03, 4.16, 25.32], [0.13, 1.16, 25.32], [2.89, 4.38, 25.32], [4.18, 2.71, 27.07], [1.44, 2.81, 26.96], [0.06, 1.41, 27.39], [2.81, 4.17, 27.39], [1.57, 0.09, 27.35], [4.3, 5.48, 27.43], [0.36, 1.69, 29.24], [2.7, 3.75, 29.24], [2.41, 1.73, 29.83], [5.25, 4.4, 32.2], [3.71, 0.46, 32.05], [1.88, 2.32, 31.79], [2.67, 4.31, 57.25], [1.29, 0.09, 55.89], [3.93, 2.97, 55.84], [5.38, 4.29, 54.53], [2.58, 1.57, 54.53], [3.98, 0.16, 53.18], [1.21, 2.92, 53.16], [2.61, 4.27, 51.82], [5.35, 1.57, 51.81], [1.22, 0.15, 50.45], [3.98, 2.92, 50.45], [5.36, 4.27, 49.09], [2.6, 1.58, 49.09], [3.98, 0.15, 47.74], [1.22, 2.92, 47.74], [2.6, 4.27, 46.38], [5.36, 1.58, 46.38], [1.22, 0.15, 45.02], [3.98, 2.92, 45.02], [5.36, 4.27, 43.66], [2.6, 1.58, 43.66], [3.98, 0.15, 42.3], [1.22, 2.92, 42.3], [2.6, 4.27, 40.94], [5.36, 1.58, 40.94], [1.22, 0.15, 39.58], [3.98, 2.92, 39.58], [5.35, 4.28, 38.22], [2.6, 1.57, 38.23], [3.97, 0.17, 36.85], [1.23, 2.92, 36.89], [2.57, 4.28, 35.5], [5.38, 1.6, 35.5], [1.2, 0.15, 34.15], [4.0, 2.96, 34.16], [2.74, 1.45, 32.9], [3.54, 5.18, 58.08], [1.83, 3.48, 58.15], [0.43, 0.89, 56.87], [4.74, 2.12, 56.75]], "relaxed_positions_A": [[1.39, 0.34, 6.65], [4.15, 5.21, 6.65], [5.3, 0.95, 7.76], [2.54, 4.6, 7.75], [2.87, 0.78, 9.06], [0.11, 4.76, 9.06], [2.83, 1.35, 10.86], [0.07, 4.18, 10.86], [4.29, 2.71, 10.8], [1.53, 2.82, 10.81], [1.44, 0.04, 11.32], [4.2, 5.49, 11.32], [2.79, 4.14, 12.94], [0.03, 1.39, 12.94], [0.13, 3.92, 12.94], [2.89, 1.61, 12.94], [4.17, 5.45, 14.65], [1.41, 0.08, 14.65], [1.6, 2.88, 15.04], [4.36, 2.65, 15.04], [0.07, 4.16, 15.04], [2.83, 1.37, 15.04], [0.15, 4.5, 16.89], [2.91, 1.03, 16.89], [2.55, 4.32, 17.88], [5.3, 1.22, 17.88], [1.3, 2.82, 19.09], [4.06, 2.71, 19.09], [4.06, 5.48, 19.16], [1.3, 0.05, 19.16], [5.3, 3.98, 20.37], [2.55, 1.55, 20.37], [2.91, 3.8, 21.37], [0.15, 1.73, 21.37], [2.83, 4.14, 23.21], [0.07, 1.39, 23.21], [4.36, 5.42, 23.21], [1.6, 0.12, 23.21], [1.41, 2.85, 23.6], [4.17, 2.68, 23.6], [2.79, 1.37, 25.32], [0.03, 4.16, 25.32], [0.13, 1.16, 25.32], [2.89, 4.38, 25.32], [4.18, 2.71, 27.06], [1.44, 2.82, 26.96], [0.06, 1.41, 27.4], [2.82, 4.16, 27.41], [1.58, 0.1, 27.35], [4.31, 5.47, 27.43], [0.36, 1.69, 29.25], [2.7, 3.73, 29.25], [2.41, 1.72, 29.89], [5.18, 4.47, 32.21], [3.66, 0.53, 32.04], [1.84, 2.36, 31.81], [2.62, 4.37, 57.28], [1.24, 0.15, 55.92], [3.89, 3.03, 55.87], [5.33, 4.35, 54.56], [2.53, 1.63, 54.56], [3.93, 0.23, 53.21], [1.16, 2.98, 53.19], [2.56, 4.33, 51.85], [5.31, 1.63, 51.84], [1.17, 0.21, 50.48], [3.93, 2.98, 50.48], [5.31, 4.33, 49.12], [2.55, 1.64, 49.12], [3.93, 0.21, 47.77], [1.17, 2.98, 47.77], [2.55, 4.33, 46.41], [5.31, 1.64, 46.41], [1.17, 0.21, 45.05], [3.93, 2.98, 45.05], [5.31, 4.33, 43.69], [2.55, 1.64, 43.69], [3.93, 0.21, 42.33], [1.17, 2.98, 42.33], [2.55, 4.33, 40.97], [5.31, 1.64, 40.97], [1.17, 0.21, 39.62], [3.93, 2.98, 39.62], [5.3, 4.34, 38.24], [2.56, 1.62, 38.26], [3.92, 0.23, 36.87], [1.18, 2.97, 36.91], [2.52, 4.33, 35.53], [5.33, 1.64, 35.53], [1.16, 0.21, 34.16], [3.95, 3.01, 34.19], [2.7, 1.51, 32.94], [3.49, 5.24, 58.12], [1.78, 3.54, 58.18], [0.38, 0.95, 56.9], [4.69, 2.18, 56.78]], "largest_force_eV_per_A": 0.045}, "notes_on_the_results": {"warnings": ["SrBi₂Ta₂O₉'s bare levels, and so the dipole, are those of its partly filled plane, and may be far from a real surface's. So may the line-up, where the crystals hardly bond.", "Si₃Ge's bare levels, and so the dipole, are those of its partly filled plane, and may be far from a real surface's. So may the line-up, where the crystals hardly bond.", "The joined cell has rearranged, moving an atom of O in SrBi₂Ta₂O₉ by 2.3 Å, and another search could end elsewhere.", "The crystals have begun to react or mix, and the values include that. These atoms have lost at least half of their shortest bonds to their own crystal, and are bonded to the other: 1 Bi of SrBi₂Ta₂O₉ (from O to Si) and 1 O of SrBi₂Ta₂O₉ (from Bi to Si).", "Alone, the slab of SrBi₂Ta₂O₉ has rearranged, moving an atom of Bi by 2.8 Å. Its bare levels are that slab's, and the work is measured against it."]}, "run_times": ["structure search with the learned potential PET-MAD and D3 (96 atoms): 441 s on 16 vCPUs (AMD EPYC).", "r²SCAN+rVV10 potentials and edges of a bulk crystal in our DFT code, 2 runs (4 to 28 atoms): 4 to 16 s each on 16 vCPUs (AMD EPYC).", "HSE06 band edges of a bulk crystal in our DFT code (28 atoms): 33 s on 60 vCPUs (AMD EPYC).", "HSE06 band edges of a bulk crystal in our DFT code (4 atoms): 7 s on 16 vCPUs (AMD EPYC).", "r²SCAN+rVV10 relaxation of a slab in our DFT code, 3 runs (40 to 96 atoms): 82 to 564 s each on 16 vCPUs (AMD EPYC, Intel Xeon).", "r²SCAN+rVV10 single point of a slab in our DFT code, 3 runs (40 to 96 atoms): 15 to 79 s each on 16 vCPUs (AMD EPYC)."]}